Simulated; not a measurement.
{"formula": "Ba20RhRu11O48", "space_group": "Pm", "property": "Bader charges", "method": {"name": "r²SCAN, with Bader's analysis of the density", "program": "our DFT code", "known_error": "In our tests on over 100 crystals, our DFT code's and VASP's mean charges of an element differed by 0.01 e in the median, and by about 0.3 e at most, in perchlorates, where our DFT code's match a calculation with all the electrons."}, "notes": ["Sites are numbered by element in the order of the structure's list, and are given only where an element's atoms differ by 0.05 e or more.", "A Bader charge is not an oxidation state: in a salt it's usually smaller, and in an alloy it also counts how the atoms share the space.", "Our own script averages the atoms' charges, and gives any maximum of the density on a bond between two like atoms of a non-metal or metalloid to those atoms.", "Electrons between the atoms, as in an electride, count as an atom's unless the density has a maximum there.", "The remaining notes are on the crystal's structure and ground state.", "Without a U, r²SCAN can turn an insulating oxide or halide with moments into a metal.", "r²SCAN can give a metal moments that are too large, or that the real one lacks, and can choose the wrong order."], "caution": "The crystal's structure or ground state is in some doubt; see the notes after the results.", "values": {"mean_charges_e": {"Ba": 1.61, "Rh": 1.32, "Ru": 1.92, "O": -1.14}, "charges_of_unlike_sites_e": {"Ru1": 1.95, "Ru2": 1.98, "Ru3": 1.95, "Ru4": 1.75, "Ru5": 1.99, "Ru6": 1.97, "Ru7": 1.98, "Ru8": 1.74, "Ru9": 1.95, "Ru10": 1.99, "Ru11": 1.89, "O1": -1.16, "O2": -1.16, "O3": -1.14, "O4": -1.19, "O5": -1.17, "O6": -1.16, "O7": -1.12, "O8": -1.15, "O9": -1.13, "O10": -1.17, "O11": -1.16, "O12": -1.11, "O13": -1.16, "O14": -1.14, "O15": -1.15, "O16": -1.09, "O17": -1.12, "O18": -1.07, "O19": -1.13, "O20": -1.12, "O21": -1.17, "O22": -1.19, "O23": -1.17, "O24": -1.16, "O25": -1.16, "O26": -1.09, "O27": -1.09, "O28": -1.1, "O29": -1.16, "O30": -1.17, "O31": -1.16, "O32": -1.14}, "mean_basin_volumes_Å3": {"Ba": 23.8, "Rh": 11.1, "Ru": 9.9, "O": 13.9}}, "structure": {"cell": {"a": 10.908, "b": 5.891, "c": 19.787, "beta": 90.06}, "sites": [["Ba", "1a", 0, 0, 0], ["Ba", "1a", 0.0212, 0, 0.3755], ["Ba", "1a", 0.1596, 0, 0.5677], ["Ba", "1a", 0.1835, 0, 0.176], ["Ba", "1a", 0.3158, 0, 0.774], ["Ba", "1a", 0.5077, 0, 0.9922], ["Ba", "1a", 0.5182, 0, 0.6139], ["Ba", "1a", 0.6488, 0, 0.4177], ["Ba", "1a", 0.6768, 0, 0.8184], ["Ba", "1a", 0.8102, 0, 0.2137], ["Ba", "1b", 0.0911, 0.5, 0.7141], ["Ba", "1b", 0.2375, 0.5, 0.322], ["Ba", "1b", 0.2497, 0.5, 0.9194], ["Ba", "1b", 0.3884, 0.5, 0.1143], ["Ba", "1b", 0.4007, 0.5, 0.4888], ["Ba", "1b", 0.5829, 0.5, 0.274], ["Ba", "1b", 0.7287, 0.5, 0.6706], ["Ba", "1b", 0.7442, 0.5, 0.0692], ["Ba", "1b", 0.9038, 0.5, 0.4993], ["Ba", "1b", 0.8876, 0.5, 0.8742], ["Rh", "1a", 0.419, 0, 0.2991], ["Ru", "1a", 0.3219, 0, 0.4199], ["Ru", "1a", 0.5059, 0, 0.1744], ["Ru", "1a", 0.8238, 0, 0.5705], ["Ru", "1a", 0.9187, 0, 0.6869], ["Ru", "1a", 1.0091, 0, 0.8139], ["Ru", "1b", 0.0806, 0.5, 0.0696], ["Ru", "1b", 0.3971, 0.5, 0.6758], ["Ru", "1b", 0.4883, 0.5, 0.8021], ["Ru", "1b", 0.583, 0.5, 0.9176], ["Ru", "1b", 0.8958, 0.5, 0.3142], ["Ru", "1b", 0.9862, 0.5, 0.1881], ["O", "1a", 0.0934, 0, 0.7211], ["O", "1a", 0.2408, 0, 0.3263], ["O", "1a", 0.3912, 0, 0.1029], ["O", "1a", 0.4206, 0, 0.4993], ["O", "1a", 0.5955, 0, 0.2664], ["O", "1a", 0.7397, 0, 0.6636], ["O", "1a", 0.8946, 0, 0.8845], ["O", "1a", 0.9229, 0, 0.4925], ["O", "1b", 0.1615, 0.5, 0.1638], ["O", "1b", 0.3127, 0.5, 0.7694], ["O", "1b", 0.4858, 0.5, -0.0036], ["O", "1b", 0.5104, 0.5, 0.605], ["O", "1b", 0.6676, 0.5, 0.8247], ["O", "1b", 0.8133, 0.5, 0.2192], ["O", "1b", 0.9799, 0.5, 0.9925], ["O", "1b", 1.0107, 0.5, 0.3837], ["O", "2c", 0.1066, 0.2337, 0.8483], ["O", "2c", 0.1827, 0.2715, 0.0376], ["O", "2c", 0.2161, 0.2316, 0.4516], ["O", "2c", 0.2984, 0.2659, 0.643], ["O", "2c", 0.3949, 0.2314, 0.2247], ["O", "2c", 0.4399, 0.2356, 0.3753], ["O", "2c", 0.4618, 0.266, 0.8739], ["O", "2c", 0.5119, 0.2756, 0.7288], ["O", "2c", 0.6059, 0.2317, 0.1381], ["O", "2c", 0.6873, 0.2708, 0.9494], ["O", "2c", 0.7207, 0.2296, 0.5385], ["O", "2c", 0.7991, 0.2669, 0.3476], ["O", "2c", 0.8951, 0.224, 0.7604], ["O", "2c", 0.9448, 0.2344, 0.6153], ["O", "2c", 0.9609, 0.2678, 0.1165], ["O", "2c", 1.0089, 0.2744, 0.2597]], "relaxed_in": "r²SCAN", "starting_structure": "a guess, made by putting other elements into another crystal's structure, and relaxing or resizing it with learned potentials"}, "ground_state": {"method": "r²SCAN", "program": "our DFT code", "energy_above_hull_meV_per_atom": 0, "magnetic_order": "ferrimagnetic", "kind_of_order_is_decided_in_this_method": false}, "notes_on_the_results": {"notes": ["The remaining notes are on the crystal's structure and ground state.", "The magnetic order is undecided, since the lowest states are too close to rank with confidence.", "The ground state leaves out spin–orbit coupling, which is strong on Ru, and can change or remove the moments, and with them the order and any gap."]}, "run_times": {"this_property": ["Our DFT code, r²SCAN single point with Bader charges (80 atoms, 80 k-points, spin-polarised): 47 min on 16 vCPUs (Intel Xeon)."]}}